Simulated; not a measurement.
{"series": "Thermal ALD on TaSi₂(10-12) with SiH2I2", "what_changes": "the metal's precursor", "about": "These values are gathered from the members' own records, and the series may have further members that aren't given here. A pair of members is compared in the methods that have both. The methods disagree on it if two put it in opposite orders, each by more than any stated margin, and it's otherwise too close to tell if one is within that margin. Signs are counted likewise. A percentage is null where the mean size is within the margin. Agreement between methods doesn't show that they're right.", "quantities": [{"quantity": "the lowest temperature at which the film grows, limited or not, in K", "methods_and_checks": ["Our own mean-field simulations of thermal ALD on one face of the film, every 25 °C from 50 to 650 °C, with rate constants from plane-wave DFT: rev-vdW-DF2's structures and vibrations, and each functional's single points. The model has only the film's own surface and buries free carbon only where a quantity says so, so it can miss the decomposition that ends a real window. It assumes that by-products never return, so that an uphill cycle can run, that a dose of Si or B limits itself, and that just one layer of a compound film can react in a cycle, and mixes freely. It also assumes that H and a co-reactant's own species don't crowd the precursor's, though in DFT's layers they do. Many windows rest on that, so a note gives rev-vdW-DF2's value with shared crowding where it differs. Each cycle has its own list of steps, whose choice can change a carbon-bearing precursor's growth hundreds of times, and decide whether there is any. A full layer can jam, since a step's products need their whole size in it, which can give a false lack of growth. Growth can be very sensitive to those sizes: making one residue 7% smaller cut one cycle's a hundredfold, and giving fragments that differ only in H their own sizes, in place of one, moved some onsets by over 200 K, in several functionals alike. Growth counts as the film's where it's near its composition, the precursor doesn't go on depositing with its residues, and no one foreign solid stays favoured, with over one atom a nm² of its foreign elements on the face, through all the doses (in unlimited growth, the precursor's) of the last cycle, or of most of the last ones where they swing. One usually is after some dose, so a real film may be impure. Growth doesn't count as self-limited where a longer dose of the precursor, or of a co-reactant with Al or Zn, was found to raise the deposit steeply, to several layers. All four functionals put every checked deposition from a halide, a carbonyl or RuO4 too far uphill, by about half of its enthalpy's mean size, so a lack of growth, or etching, may be false even where they agree. This model missed our pass mark against published processes (70% of each outcome right, and temperatures within 50 K, better than guessing their median and 75% in order). So did an earlier version, whose cases guided its changes. It ran at its own doses, on flat faces, and is fitted to no case, but wasn't built blind to any. Growth counted, self-limited or not, at any temperature that the paper tried, unless one foreign solid stayed favoured. The figures are rev-vdW-DF2's. Its new cases are too few for a pass. Of 6 processes that grew the metal, it grew it in 3, but all of those are just old cases with one more dose. In 6 that grew an oxide or a nitride, it grew no metal, but nothing else either. For 7 precursors, its temperatures of decomposition were a mean 219 K from the published ones (42% of the absolute temperature; +162 K with its sign), or 120 K (23%; +40 K) if their carbon can become graphite, against 85 K for guessing their median. Many of the published ones are only upper bounds, and one is disputed. On the old cases, which are no test of the changes, it grew the metal in 19 of the 24 that did (RPBE in 4, and rev-vdW-DF2 in 2 if every adsorbate crowds every other), and wrongly in 3 of the 11 that didn't. It was off by 78 K (16%; +58 K) in 18 lowest reported temperatures of growth, against 47 K for guessing, and by 267 K (50%; +255 K) in 8 of decomposition, or 126 K (24%; +37 K) with graphite, against 86 K. Temperatures outside 50 to 650 °C count as those ends, and without graphite 9 of the 15 precursors didn't decompose below 650 °C. Most of the processes that grew the metal burn the ligands of Ru, Rh or Ir, and none confirms the model's growth from a chloride, or of a silicide or an aluminide. The model also missed our pass mark on published processes for Co, Cu, Ni, Pt, W and four nitrides, with no silicide or aluminide among them. They were listed beforehand, but the model was then changed after runs on closely related cycles, and a few weren't calculated. In rev-vdW-DF2 it grew the metal in 13 of 15 that did (7 if every adsorbate crowds every other, and 4 in RPBE), though two of those were only a Cu precursor's own decomposition. The count stayed at 13 until more of nitrogen's steps were added, which made it 14, but that came after these results had been seen, so the gain is no test. It grew the metal in just 2 of 12 more that had been set aside as poorer tests. It grew a conducting nitride in 2 of 10 that did, and only from 450 °C. Of 28 that gave an oxide, another nitride or nothing, it wrongly grew the conductor in 11 (4 with that crowding), and nothing in 14. With O₂ or O₃ as the only co-reactant, all 12 processes of Co, Cu, Ni and W really gave oxides, but it gave the metal in 7. It was off by a mean 122 K (23% of the absolute temperature; +89 K with its sign) in 11 lowest reported temperatures of growth, most of all on the nitrides, against 79 K for guessing their median. In 11 temperatures of decomposition, many only bounds and none on Cu or Ni, it was off by 264 K (51%; +264 K), or 135 K (26%; +84 K) with graphite, against 66 K. Those figures count as 650 °C the 2 that didn't grow below that, and the 7 that didn't decompose (1 with graphite)."], "members": [{"member": "Ta((CH3)3CN)(N(CH3)2)3", "note": "None up to 923 K in rev-vdW-DF2, r²SCAN+rVV10, optB88-vdW and RPBE. How much of it would form wasn't calculated. Any metal from the precursor by itself grows at this compound face's rates, though it would soon cover the face, so such growth may be false. The precursor's carbon has no sink in the model's main runs, so any that stays shuts the face, and limits the growth by assumption. A lack of deposition by the precursor alone, or a window's upper end, is therefore no sign that it's stable. In the other limit, if its carbon can also become graphite with no barrier, which may be too easy, the precursor alone still stops up to 650 °C in rev-vdW-DF2. Other residues, or fragments that don't reach bare C, can still shut the face, so that is no sign of stability either. Near or below the simulated amounts of N* and Si*, DFT's layers rebuild the face or react, so their saturation is unsure, and a real face may go on reacting."}, {"member": "Ta(CH3)3Cl2", "note": "None up to 923 K in rev-vdW-DF2, r²SCAN+rVV10, optB88-vdW and RPBE. How much of it would form wasn't calculated. The precursor's carbon has no sink in the model's main runs, so any that stays shuts the face, and limits the growth by assumption. A lack of deposition by the precursor alone, or a window's upper end, is therefore no sign that it's stable. In the other limit, if its carbon can also become graphite with no barrier, which may be too easy, the precursor alone first goes on depositing at 300 °C in rev-vdW-DF2. Near or below the simulated amounts of Si*, DFT's layers rebuild the face or react, so their saturation is unsure, and a real face may go on reacting."}, {"member": "Ta(CH3O)5", "note": "None up to 923 K in rev-vdW-DF2, r²SCAN+rVV10, optB88-vdW and RPBE. The cycles already deposit from 748 K in rev-vdW-DF2 (solid C), 798 K in r²SCAN+rVV10 (solid SiC) and 873 K in optB88-vdW (solid SiO2), and only the favouring of that solid keeps this from counting. How much of it would form wasn't calculated. Any metal from the precursor by itself grows at this compound face's rates, though it would soon cover the face, so such growth may be false. The precursor's carbon has no sink in the model's main runs, so any that stays shuts the face, and limits the growth by assumption. A lack of deposition by the precursor alone, or a window's upper end, is therefore no sign that it's stable. In the other limit, if its carbon can also become graphite with no barrier, which may be too easy, the precursor alone still stops up to 650 °C in rev-vdW-DF2. Other residues, or fragments that don't reach bare C, can still shut the face, so that is no sign of stability either. Growth counts as self-limited at 575 to 650 °C in rev-vdW-DF2, though it's unlimited at a lower temperature. Only thresholds tell the two apart, so it may still rise in step with the dose. Near or below the simulated amounts of O* and Si*, DFT's layers rebuild the face or react, so their saturation is unsure, and a real face may go on reacting."}, {"member": "Ta(N(CH3)2)5", "note": "None up to 923 K in rev-vdW-DF2, r²SCAN+rVV10, optB88-vdW and RPBE. The cycles already deposit from 898 K in optB88-vdW (solid SiC), and only the favouring of that solid keeps this from counting. How much of it would form wasn't calculated. Any metal from the precursor by itself grows at this compound face's rates, though it would soon cover the face, so such growth may be false. The precursor's carbon has no sink in the model's main runs, so any that stays shuts the face, and limits the growth by assumption. A lack of deposition by the precursor alone, or a window's upper end, is therefore no sign that it's stable. In the other limit, if its carbon can also become graphite with no barrier, which may be too easy, the precursor alone still stops up to 650 °C in rev-vdW-DF2. Other residues, or fragments that don't reach bare C, can still shut the face, so that is no sign of stability either. Near or below the simulated amounts of Si*, DFT's layers rebuild the face or react, so their saturation is unsure, and a real face may go on reacting."}, {"member": "TaBr5", "note": "None up to 923 K in r²SCAN+rVV10 and RPBE. With shared crowding, 548 K. That rate is an upper bound, and the pressure can be several powers of ten off, so any etching, onset or end of growth there is unsure. In rev-vdW-DF2 at 350 to 400 °C a dose converts or removes nearly all of the main solid in the one layer within reach, so with a deeper reach it might go on.", "rev-vdW-DF2": 523.0, "optB88-vdW": 523.0}, {"member": "TaCl5", "note": "None up to 923 K in r²SCAN+rVV10 and RPBE. In rev-vdW-DF2 at 400 °C a dose converts or removes nearly all of the main solid in the one layer within reach, so with a deeper reach it might go on.", "rev-vdW-DF2": 548.0, "optB88-vdW": 548.0}, {"member": "TaCp(CO)4", "note": "None up to 923 K in rev-vdW-DF2, r²SCAN+rVV10, optB88-vdW and RPBE. The precursor's carbon has no sink in the model's main runs, so any that stays shuts the face, and limits the growth by assumption. A lack of deposition by the precursor alone, or a window's upper end, is therefore no sign that it's stable. In the other limit, if its carbon can also become graphite with no barrier, which may be too easy, the precursor alone still stops up to 650 °C in rev-vdW-DF2. Other residues, or fragments that don't reach bare C, can still shut the face, so that is no sign of stability either. Near or below the simulated amounts of Ta(Cp)* and Si*, DFT's layers rebuild the face or react, so their saturation is unsure, and a real face may go on reacting."}, {"member": "TaF5", "note": "None up to 923 K in RPBE. With shared crowding, none. In rev-vdW-DF2 at 225 to 400 °C a dose converts or removes nearly all of the main solid in the one layer within reach, so with a deeper reach it might go on.", "rev-vdW-DF2": 423.0, "r²SCAN+rVV10": 448.0, "optB88-vdW": 423.0}, {"member": "TaH3Cp2", "note": "None up to 923 K in rev-vdW-DF2, r²SCAN+rVV10, optB88-vdW and RPBE. The cycles already deposit from 923 K in optB88-vdW (solid C), and only the favouring of that solid keeps this from counting. How much of it would form wasn't calculated. The precursor's carbon has no sink in the model's main runs, so any that stays shuts the face, and limits the growth by assumption. A lack of deposition by the precursor alone, or a window's upper end, is therefore no sign that it's stable. In the other limit, if its carbon can also become graphite with no barrier, which may be too easy, the precursor alone still stops up to 650 °C in rev-vdW-DF2. Other residues, or fragments that don't reach bare C, can still shut the face, so that is no sign of stability either. Near or below the simulated amounts of Ta(Cp)* and Si*, DFT's layers rebuild the face or react, so their saturation is unsure, and a real face may go on reacting."}, {"member": "TaI5", "note": "None up to 923 K in rev-vdW-DF2, r²SCAN+rVV10 and optB88-vdW. Any metal from the precursor by itself grows at this compound face's rates, though it would soon cover the face, so such growth may be false. That rate is an upper bound, and the pressure can be several powers of ten off, so any etching, onset or end of growth there is unsure. In rev-vdW-DF2 TaI5's dose is over 10,000 times its vapour pressure at 50 °C, so it would probably just condense there. The model doesn't let it, so any growth there may be false. Whether the film grows up to 400 °C in rev-vdW-DF2 is reversed if a metal atom can join or leave the film with one halogen, as at a kink. Near or below the simulated amounts of Si*, DFT's layers rebuild the face or react, so their saturation is unsure, and a real face may go on reacting."}]}, {"quantity": "the lowest temperature at which the precursor by itself goes on depositing its metal, or a carbide, nitride, oxide or phosphide of it, in K", "methods_and_checks": ["Our own mean-field simulations of thermal ALD on one face of the film, every 25 °C from 50 to 650 °C, with rate constants from plane-wave DFT: rev-vdW-DF2's structures and vibrations, and each functional's single points. The model has only the film's own surface and buries free carbon only where a quantity says so, so it can miss the decomposition that ends a real window. It assumes that by-products never return, so that an uphill cycle can run, that a dose of Si or B limits itself, and that just one layer of a compound film can react in a cycle, and mixes freely. It also assumes that H and a co-reactant's own species don't crowd the precursor's, though in DFT's layers they do. Many windows rest on that, so a note gives rev-vdW-DF2's value with shared crowding where it differs. Each cycle has its own list of steps, whose choice can change a carbon-bearing precursor's growth hundreds of times, and decide whether there is any. A full layer can jam, since a step's products need their whole size in it, which can give a false lack of growth. Growth can be very sensitive to those sizes: making one residue 7% smaller cut one cycle's a hundredfold, and giving fragments that differ only in H their own sizes, in place of one, moved some onsets by over 200 K, in several functionals alike. Growth counts as the film's where it's near its composition, the precursor doesn't go on depositing with its residues, and no one foreign solid stays favoured, with over one atom a nm² of its foreign elements on the face, through all the doses (in unlimited growth, the precursor's) of the last cycle, or of most of the last ones where they swing. One usually is after some dose, so a real film may be impure. Growth doesn't count as self-limited where a longer dose of the precursor, or of a co-reactant with Al or Zn, was found to raise the deposit steeply, to several layers. All four functionals put every checked deposition from a halide, a carbonyl or RuO4 too far uphill, by about half of its enthalpy's mean size, so a lack of growth, or etching, may be false even where they agree. This model missed our pass mark against published processes (70% of each outcome right, and temperatures within 50 K, better than guessing their median and 75% in order). So did an earlier version, whose cases guided its changes. It ran at its own doses, on flat faces, and is fitted to no case, but wasn't built blind to any. Growth counted, self-limited or not, at any temperature that the paper tried, unless one foreign solid stayed favoured. The figures are rev-vdW-DF2's. Its new cases are too few for a pass. Of 6 processes that grew the metal, it grew it in 3, but all of those are just old cases with one more dose. In 6 that grew an oxide or a nitride, it grew no metal, but nothing else either. For 7 precursors, its temperatures of decomposition were a mean 219 K from the published ones (42% of the absolute temperature; +162 K with its sign), or 120 K (23%; +40 K) if their carbon can become graphite, against 85 K for guessing their median. Many of the published ones are only upper bounds, and one is disputed. On the old cases, which are no test of the changes, it grew the metal in 19 of the 24 that did (RPBE in 4, and rev-vdW-DF2 in 2 if every adsorbate crowds every other), and wrongly in 3 of the 11 that didn't. It was off by 78 K (16%; +58 K) in 18 lowest reported temperatures of growth, against 47 K for guessing, and by 267 K (50%; +255 K) in 8 of decomposition, or 126 K (24%; +37 K) with graphite, against 86 K. Temperatures outside 50 to 650 °C count as those ends, and without graphite 9 of the 15 precursors didn't decompose below 650 °C. Most of the processes that grew the metal burn the ligands of Ru, Rh or Ir, and none confirms the model's growth from a chloride, or of a silicide or an aluminide. The model also missed our pass mark on published processes for Co, Cu, Ni, Pt, W and four nitrides, with no silicide or aluminide among them. They were listed beforehand, but the model was then changed after runs on closely related cycles, and a few weren't calculated. In rev-vdW-DF2 it grew the metal in 13 of 15 that did (7 if every adsorbate crowds every other, and 4 in RPBE), though two of those were only a Cu precursor's own decomposition. The count stayed at 13 until more of nitrogen's steps were added, which made it 14, but that came after these results had been seen, so the gain is no test. It grew the metal in just 2 of 12 more that had been set aside as poorer tests. It grew a conducting nitride in 2 of 10 that did, and only from 450 °C. Of 28 that gave an oxide, another nitride or nothing, it wrongly grew the conductor in 11 (4 with that crowding), and nothing in 14. With O₂ or O₃ as the only co-reactant, all 12 processes of Co, Cu, Ni and W really gave oxides, but it gave the metal in 7. It was off by a mean 122 K (23% of the absolute temperature; +89 K with its sign) in 11 lowest reported temperatures of growth, most of all on the nitrides, against 79 K for guessing their median. In 11 temperatures of decomposition, many only bounds and none on Cu or Ni, it was off by 264 K (51%; +264 K), or 135 K (26%; +84 K) with graphite, against 66 K. Those figures count as 650 °C the 2 that didn't grow below that, and the 7 that didn't decompose (1 with graphite)."], "members": [{"member": "Ta((CH3)3CN)(N(CH3)2)3", "note": "No temperature can be given in rev-vdW-DF2 and RPBE. Any metal from the precursor by itself grows at this compound face's rates, though it would soon cover the face, so such growth may be false. The precursor's carbon has no sink in the model's main runs, so any that stays shuts the face, and limits the growth by assumption. A lack of deposition by the precursor alone, or a window's upper end, is therefore no sign that it's stable. In the other limit, if its carbon can also become graphite with no barrier, which may be too easy, the precursor alone still stops up to 650 °C in rev-vdW-DF2. Other residues, or fragments that don't reach bare C, can still shut the face, so that is no sign of stability either. Near or below the simulated amounts of N*, DFT's layers rebuild the face or react, so their saturation is unsure, and a real face may go on reacting.", "r²SCAN+rVV10": 823.0, "optB88-vdW": 923.0}, {"member": "Ta(CH3)3Cl2", "note": "No temperature can be given in rev-vdW-DF2, r²SCAN+rVV10, optB88-vdW and RPBE. The precursor's carbon has no sink in the model's main runs, so any that stays shuts the face, and limits the growth by assumption. A lack of deposition by the precursor alone, or a window's upper end, is therefore no sign that it's stable. In the other limit, if its carbon can also become graphite with no barrier, which may be too easy, the precursor alone first goes on depositing at 300 °C in rev-vdW-DF2."}, {"member": "Ta(CH3O)5", "note": "No temperature can be given in r²SCAN+rVV10, optB88-vdW and RPBE. With shared crowding, none. Any metal from the precursor by itself grows at this compound face's rates, though it would soon cover the face, so such growth may be false. The precursor's carbon has no sink in the model's main runs, so any that stays shuts the face, and limits the growth by assumption. A lack of deposition by the precursor alone, or a window's upper end, is therefore no sign that it's stable. In the other limit, if its carbon can also become graphite with no barrier, which may be too easy, the precursor alone still stops up to 650 °C in rev-vdW-DF2. Other residues, or fragments that don't reach bare C, can still shut the face, so that is no sign of stability either. Near or below the simulated amounts of O*, DFT's layers rebuild the face or react, so their saturation is unsure, and a real face may go on reacting."}, {"member": "Ta(N(CH3)2)5", "note": "No temperature can be given in rev-vdW-DF2, optB88-vdW and RPBE. Any metal from the precursor by itself grows at this compound face's rates, though it would soon cover the face, so such growth may be false. The precursor's carbon has no sink in the model's main runs, so any that stays shuts the face, and limits the growth by assumption. A lack of deposition by the precursor alone, or a window's upper end, is therefore no sign that it's stable. In the other limit, if its carbon can also become graphite with no barrier, which may be too easy, the precursor alone still stops up to 650 °C in rev-vdW-DF2. Other residues, or fragments that don't reach bare C, can still shut the face, so that is no sign of stability either.", "r²SCAN+rVV10": 898.0}, {"member": "TaBr5", "note": "None up to 923 K in rev-vdW-DF2, r²SCAN+rVV10, optB88-vdW and RPBE. "}, {"member": "TaCl5", "note": "None up to 923 K in rev-vdW-DF2, r²SCAN+rVV10, optB88-vdW and RPBE. "}, {"member": "TaCp(CO)4", "note": "No temperature can be given in rev-vdW-DF2, r²SCAN+rVV10, optB88-vdW and RPBE. The precursor's carbon has no sink in the model's main runs, so any that stays shuts the face, and limits the growth by assumption. A lack of deposition by the precursor alone, or a window's upper end, is therefore no sign that it's stable. In the other limit, if its carbon can also become graphite with no barrier, which may be too easy, the precursor alone still stops up to 650 °C in rev-vdW-DF2. Other residues, or fragments that don't reach bare C, can still shut the face, so that is no sign of stability either. Near or below the simulated amounts of Ta(Cp)*, DFT's layers rebuild the face or react, so their saturation is unsure, and a real face may go on reacting."}, {"member": "TaF5", "note": "None up to 923 K in rev-vdW-DF2, r²SCAN+rVV10, optB88-vdW and RPBE. "}, {"member": "TaH3Cp2", "note": "No temperature can be given in rev-vdW-DF2, r²SCAN+rVV10, optB88-vdW and RPBE. The precursor's carbon has no sink in the model's main runs, so any that stays shuts the face, and limits the growth by assumption. A lack of deposition by the precursor alone, or a window's upper end, is therefore no sign that it's stable. In the other limit, if its carbon can also become graphite with no barrier, which may be too easy, the precursor alone still stops up to 650 °C in rev-vdW-DF2. Other residues, or fragments that don't reach bare C, can still shut the face, so that is no sign of stability either. Near or below the simulated amounts of Ta(Cp)*, DFT's layers rebuild the face or react, so their saturation is unsure, and a real face may go on reacting."}, {"member": "TaI5", "note": "None up to 923 K in rev-vdW-DF2, r²SCAN+rVV10 and optB88-vdW. Any metal from the precursor by itself grows at this compound face's rates, though it would soon cover the face, so such growth may be false. That rate is an upper bound, and the pressure can be several powers of ten off, so any etching, onset or end of growth there is unsure. In rev-vdW-DF2 TaI5's dose is over 10,000 times its vapour pressure at 50 °C, so it would probably just condense there. The model doesn't let it, so any growth there may be false."}]}, {"quantity": "the lowest temperature at which one dose of the precursor by itself leaves a C atom a nm² in broken ligands, in K", "methods_and_checks": ["Our own mean-field simulations of thermal ALD on one face of the film, every 25 °C from 50 to 650 °C, with rate constants from plane-wave DFT: rev-vdW-DF2's structures and vibrations, and each functional's single points. The model has only the film's own surface and buries free carbon only where a quantity says so, so it can miss the decomposition that ends a real window. It assumes that by-products never return, so that an uphill cycle can run, that a dose of Si or B limits itself, and that just one layer of a compound film can react in a cycle, and mixes freely. It also assumes that H and a co-reactant's own species don't crowd the precursor's, though in DFT's layers they do. Many windows rest on that, so a note gives rev-vdW-DF2's value with shared crowding where it differs. Each cycle has its own list of steps, whose choice can change a carbon-bearing precursor's growth hundreds of times, and decide whether there is any. A full layer can jam, since a step's products need their whole size in it, which can give a false lack of growth. Growth can be very sensitive to those sizes: making one residue 7% smaller cut one cycle's a hundredfold, and giving fragments that differ only in H their own sizes, in place of one, moved some onsets by over 200 K, in several functionals alike. Growth counts as the film's where it's near its composition, the precursor doesn't go on depositing with its residues, and no one foreign solid stays favoured, with over one atom a nm² of its foreign elements on the face, through all the doses (in unlimited growth, the precursor's) of the last cycle, or of most of the last ones where they swing. One usually is after some dose, so a real film may be impure. Growth doesn't count as self-limited where a longer dose of the precursor, or of a co-reactant with Al or Zn, was found to raise the deposit steeply, to several layers. All four functionals put every checked deposition from a halide, a carbonyl or RuO4 too far uphill, by about half of its enthalpy's mean size, so a lack of growth, or etching, may be false even where they agree. This model missed our pass mark against published processes (70% of each outcome right, and temperatures within 50 K, better than guessing their median and 75% in order). So did an earlier version, whose cases guided its changes. It ran at its own doses, on flat faces, and is fitted to no case, but wasn't built blind to any. Growth counted, self-limited or not, at any temperature that the paper tried, unless one foreign solid stayed favoured. The figures are rev-vdW-DF2's. Its new cases are too few for a pass. Of 6 processes that grew the metal, it grew it in 3, but all of those are just old cases with one more dose. In 6 that grew an oxide or a nitride, it grew no metal, but nothing else either. For 7 precursors, its temperatures of decomposition were a mean 219 K from the published ones (42% of the absolute temperature; +162 K with its sign), or 120 K (23%; +40 K) if their carbon can become graphite, against 85 K for guessing their median. Many of the published ones are only upper bounds, and one is disputed. On the old cases, which are no test of the changes, it grew the metal in 19 of the 24 that did (RPBE in 4, and rev-vdW-DF2 in 2 if every adsorbate crowds every other), and wrongly in 3 of the 11 that didn't. It was off by 78 K (16%; +58 K) in 18 lowest reported temperatures of growth, against 47 K for guessing, and by 267 K (50%; +255 K) in 8 of decomposition, or 126 K (24%; +37 K) with graphite, against 86 K. Temperatures outside 50 to 650 °C count as those ends, and without graphite 9 of the 15 precursors didn't decompose below 650 °C. Most of the processes that grew the metal burn the ligands of Ru, Rh or Ir, and none confirms the model's growth from a chloride, or of a silicide or an aluminide. The model also missed our pass mark on published processes for Co, Cu, Ni, Pt, W and four nitrides, with no silicide or aluminide among them. They were listed beforehand, but the model was then changed after runs on closely related cycles, and a few weren't calculated. In rev-vdW-DF2 it grew the metal in 13 of 15 that did (7 if every adsorbate crowds every other, and 4 in RPBE), though two of those were only a Cu precursor's own decomposition. The count stayed at 13 until more of nitrogen's steps were added, which made it 14, but that came after these results had been seen, so the gain is no test. It grew the metal in just 2 of 12 more that had been set aside as poorer tests. It grew a conducting nitride in 2 of 10 that did, and only from 450 °C. Of 28 that gave an oxide, another nitride or nothing, it wrongly grew the conductor in 11 (4 with that crowding), and nothing in 14. With O₂ or O₃ as the only co-reactant, all 12 processes of Co, Cu, Ni and W really gave oxides, but it gave the metal in 7. It was off by a mean 122 K (23% of the absolute temperature; +89 K with its sign) in 11 lowest reported temperatures of growth, most of all on the nitrides, against 79 K for guessing their median. In 11 temperatures of decomposition, many only bounds and none on Cu or Ni, it was off by 264 K (51%; +264 K), or 135 K (26%; +84 K) with graphite, against 66 K. Those figures count as 650 °C the 2 that didn't grow below that, and the 7 that didn't decompose (1 with graphite)."], "members": [{"member": "Ta((CH3)3CN)(N(CH3)2)3", "note": "None up to 923 K in RPBE. Perhaps lower in rev-vdW-DF2, r²SCAN+rVV10 and optB88-vdW. With shared crowding, 373 K. Any metal from the precursor by itself grows at this compound face's rates, though it would soon cover the face, so such growth may be false. The precursor's carbon has no sink in the model's main runs, so any that stays shuts the face, and limits the growth by assumption. A lack of deposition by the precursor alone, or a window's upper end, is therefore no sign that it's stable. In the other limit, if its carbon can also become graphite with no barrier, which may be too easy, the precursor alone still stops up to 650 °C in rev-vdW-DF2. Other residues, or fragments that don't reach bare C, can still shut the face, so that is no sign of stability either. Near or below the simulated amounts of N*, DFT's layers rebuild the face or react, so their saturation is unsure, and a real face may go on reacting.", "rev-vdW-DF2": 323.0, "r²SCAN+rVV10": 323.0, "optB88-vdW": 323.0}, {"member": "Ta(CH3)3Cl2", "note": "None up to 923 K in RPBE. Perhaps lower in rev-vdW-DF2, r²SCAN+rVV10 and optB88-vdW. The precursor's carbon has no sink in the model's main runs, so any that stays shuts the face, and limits the growth by assumption. A lack of deposition by the precursor alone, or a window's upper end, is therefore no sign that it's stable. In the other limit, if its carbon can also become graphite with no barrier, which may be too easy, the precursor alone first goes on depositing at 300 °C in rev-vdW-DF2.", "rev-vdW-DF2": 323.0, "r²SCAN+rVV10": 323.0, "optB88-vdW": 323.0}, {"member": "Ta(CH3O)5", "note": "None up to 923 K in RPBE. Perhaps lower in rev-vdW-DF2 and optB88-vdW. With shared crowding, 423 K. Any metal from the precursor by itself grows at this compound face's rates, though it would soon cover the face, so such growth may be false. The precursor's carbon has no sink in the model's main runs, so any that stays shuts the face, and limits the growth by assumption. A lack of deposition by the precursor alone, or a window's upper end, is therefore no sign that it's stable. In the other limit, if its carbon can also become graphite with no barrier, which may be too easy, the precursor alone still stops up to 650 °C in rev-vdW-DF2. Other residues, or fragments that don't reach bare C, can still shut the face, so that is no sign of stability either. Near or below the simulated amounts of O*, DFT's layers rebuild the face or react, so their saturation is unsure, and a real face may go on reacting.", "rev-vdW-DF2": 323.0, "r²SCAN+rVV10": 348.0, "optB88-vdW": 323.0}, {"member": "Ta(N(CH3)2)5", "note": "None up to 923 K in RPBE. Perhaps lower in rev-vdW-DF2 and r²SCAN+rVV10. Any metal from the precursor by itself grows at this compound face's rates, though it would soon cover the face, so such growth may be false. The precursor's carbon has no sink in the model's main runs, so any that stays shuts the face, and limits the growth by assumption. A lack of deposition by the precursor alone, or a window's upper end, is therefore no sign that it's stable. In the other limit, if its carbon can also become graphite with no barrier, which may be too easy, the precursor alone still stops up to 650 °C in rev-vdW-DF2. Other residues, or fragments that don't reach bare C, can still shut the face, so that is no sign of stability either.", "rev-vdW-DF2": 323.0, "r²SCAN+rVV10": 323.0, "optB88-vdW": 348.0}, {"member": "TaCp(CO)4", "note": "None up to 923 K in RPBE. The precursor's carbon has no sink in the model's main runs, so any that stays shuts the face, and limits the growth by assumption. A lack of deposition by the precursor alone, or a window's upper end, is therefore no sign that it's stable. In the other limit, if its carbon can also become graphite with no barrier, which may be too easy, the precursor alone still stops up to 650 °C in rev-vdW-DF2. Other residues, or fragments that don't reach bare C, can still shut the face, so that is no sign of stability either. Near or below the simulated amounts of Ta(Cp)*, DFT's layers rebuild the face or react, so their saturation is unsure, and a real face may go on reacting.", "rev-vdW-DF2": 548.0, "r²SCAN+rVV10": 598.0, "optB88-vdW": 598.0}, {"member": "TaH3Cp2", "note": "None up to 923 K in RPBE. Perhaps lower in rev-vdW-DF2 and r²SCAN+rVV10. With shared crowding, 348 K. The precursor's carbon has no sink in the model's main runs, so any that stays shuts the face, and limits the growth by assumption. A lack of deposition by the precursor alone, or a window's upper end, is therefore no sign that it's stable. In the other limit, if its carbon can also become graphite with no barrier, which may be too easy, the precursor alone still stops up to 650 °C in rev-vdW-DF2. Other residues, or fragments that don't reach bare C, can still shut the face, so that is no sign of stability either. Near or below the simulated amounts of Ta(Cp)*, DFT's layers rebuild the face or react, so their saturation is unsure, and a real face may go on reacting.", "rev-vdW-DF2": 323.0, "r²SCAN+rVV10": 323.0, "optB88-vdW": 348.0}], "agreement": {"margin": 25.0, "all methods": {"on_each_member's_sign": {"agree": 6, "disagree": 0}, "on_each_pair's_order": {"agree": 5, "disagree": 0, "too_close_to_tell": 10}}, "r²SCAN+rVV10 against rev-vdW-DF2": {"on_each_member's_sign": {"agree": 6, "disagree": 0}, "on_each_pair's_order": {"agree": 5, "disagree": 0, "too_close_to_tell": 10}, "mean_difference": 12.5, "mean_absolute_difference_as_percent_of_the_mean_size": 3.5, "mean_absolute_difference_in_changes_between_members_as_percent_of_their_mean_size": 28.9}, "optB88-vdW against rev-vdW-DF2": {"on_each_member's_sign": {"agree": 6, "disagree": 0}, "on_each_pair's_order": {"agree": 5, "disagree": 0, "too_close_to_tell": 10}, "mean_difference": 16.7, "mean_absolute_difference_as_percent_of_the_mean_size": 4.6, "mean_absolute_difference_in_changes_between_members_as_percent_of_their_mean_size": 31.1}}}, {"quantity": "the lowest temperature at which the precursor by itself goes on depositing if its carbon can also become graphite with no barrier, in K", "methods_and_checks": ["Our own mean-field simulations of thermal ALD on one face of the film, every 25 °C from 50 to 650 °C, with rate constants from plane-wave DFT: rev-vdW-DF2's structures and vibrations, and each functional's single points. The model has only the film's own surface and buries free carbon only where a quantity says so, so it can miss the decomposition that ends a real window. It assumes that by-products never return, so that an uphill cycle can run, that a dose of Si or B limits itself, and that just one layer of a compound film can react in a cycle, and mixes freely. It also assumes that H and a co-reactant's own species don't crowd the precursor's, though in DFT's layers they do. Many windows rest on that, so a note gives rev-vdW-DF2's value with shared crowding where it differs. Each cycle has its own list of steps, whose choice can change a carbon-bearing precursor's growth hundreds of times, and decide whether there is any. A full layer can jam, since a step's products need their whole size in it, which can give a false lack of growth. Growth can be very sensitive to those sizes: making one residue 7% smaller cut one cycle's a hundredfold, and giving fragments that differ only in H their own sizes, in place of one, moved some onsets by over 200 K, in several functionals alike. Growth counts as the film's where it's near its composition, the precursor doesn't go on depositing with its residues, and no one foreign solid stays favoured, with over one atom a nm² of its foreign elements on the face, through all the doses (in unlimited growth, the precursor's) of the last cycle, or of most of the last ones where they swing. One usually is after some dose, so a real film may be impure. Growth doesn't count as self-limited where a longer dose of the precursor, or of a co-reactant with Al or Zn, was found to raise the deposit steeply, to several layers. All four functionals put every checked deposition from a halide, a carbonyl or RuO4 too far uphill, by about half of its enthalpy's mean size, so a lack of growth, or etching, may be false even where they agree. This model missed our pass mark against published processes (70% of each outcome right, and temperatures within 50 K, better than guessing their median and 75% in order). So did an earlier version, whose cases guided its changes. It ran at its own doses, on flat faces, and is fitted to no case, but wasn't built blind to any. Growth counted, self-limited or not, at any temperature that the paper tried, unless one foreign solid stayed favoured. The figures are rev-vdW-DF2's. Its new cases are too few for a pass. Of 6 processes that grew the metal, it grew it in 3, but all of those are just old cases with one more dose. In 6 that grew an oxide or a nitride, it grew no metal, but nothing else either. For 7 precursors, its temperatures of decomposition were a mean 219 K from the published ones (42% of the absolute temperature; +162 K with its sign), or 120 K (23%; +40 K) if their carbon can become graphite, against 85 K for guessing their median. Many of the published ones are only upper bounds, and one is disputed. On the old cases, which are no test of the changes, it grew the metal in 19 of the 24 that did (RPBE in 4, and rev-vdW-DF2 in 2 if every adsorbate crowds every other), and wrongly in 3 of the 11 that didn't. It was off by 78 K (16%; +58 K) in 18 lowest reported temperatures of growth, against 47 K for guessing, and by 267 K (50%; +255 K) in 8 of decomposition, or 126 K (24%; +37 K) with graphite, against 86 K. Temperatures outside 50 to 650 °C count as those ends, and without graphite 9 of the 15 precursors didn't decompose below 650 °C. Most of the processes that grew the metal burn the ligands of Ru, Rh or Ir, and none confirms the model's growth from a chloride, or of a silicide or an aluminide. The model also missed our pass mark on published processes for Co, Cu, Ni, Pt, W and four nitrides, with no silicide or aluminide among them. They were listed beforehand, but the model was then changed after runs on closely related cycles, and a few weren't calculated. In rev-vdW-DF2 it grew the metal in 13 of 15 that did (7 if every adsorbate crowds every other, and 4 in RPBE), though two of those were only a Cu precursor's own decomposition. The count stayed at 13 until more of nitrogen's steps were added, which made it 14, but that came after these results had been seen, so the gain is no test. It grew the metal in just 2 of 12 more that had been set aside as poorer tests. It grew a conducting nitride in 2 of 10 that did, and only from 450 °C. Of 28 that gave an oxide, another nitride or nothing, it wrongly grew the conductor in 11 (4 with that crowding), and nothing in 14. With O₂ or O₃ as the only co-reactant, all 12 processes of Co, Cu, Ni and W really gave oxides, but it gave the metal in 7. It was off by a mean 122 K (23% of the absolute temperature; +89 K with its sign) in 11 lowest reported temperatures of growth, most of all on the nitrides, against 79 K for guessing their median. In 11 temperatures of decomposition, many only bounds and none on Cu or Ni, it was off by 264 K (51%; +264 K), or 135 K (26%; +84 K) with graphite, against 66 K. Those figures count as 650 °C the 2 that didn't grow below that, and the 7 that didn't decompose (1 with graphite)."], "members": [{"member": "Ta((CH3)3CN)(N(CH3)2)3", "note": "No temperature can be given in rev-vdW-DF2 and RPBE. Any metal from the precursor by itself grows at this compound face's rates, though it would soon cover the face, so such growth may be false. The precursor's carbon has no sink in the model's main runs, so any that stays shuts the face, and limits the growth by assumption. A lack of deposition by the precursor alone, or a window's upper end, is therefore no sign that it's stable. In the other limit, if its carbon can also become graphite with no barrier, which may be too easy, the precursor alone still stops up to 650 °C in rev-vdW-DF2. Other residues, or fragments that don't reach bare C, can still shut the face, so that is no sign of stability either. Near or below the simulated amounts of N*, DFT's layers rebuild the face or react, so their saturation is unsure, and a real face may go on reacting.", "r²SCAN+rVV10": 648.0, "optB88-vdW": 573.0}, {"member": "Ta(CH3)3Cl2", "note": "No temperature can be given in RPBE. The precursor's carbon has no sink in the model's main runs, so any that stays shuts the face, and limits the growth by assumption. A lack of deposition by the precursor alone, or a window's upper end, is therefore no sign that it's stable. In the other limit, if its carbon can also become graphite with no barrier, which may be too easy, the precursor alone first goes on depositing at 300 °C in rev-vdW-DF2.", "rev-vdW-DF2": 573.0, "r²SCAN+rVV10": 823.0, "optB88-vdW": 598.0}, {"member": "Ta(CH3O)5", "note": "No temperature can be given in rev-vdW-DF2, r²SCAN+rVV10, optB88-vdW and RPBE. Any metal from the precursor by itself grows at this compound face's rates, though it would soon cover the face, so such growth may be false. The precursor's carbon has no sink in the model's main runs, so any that stays shuts the face, and limits the growth by assumption. A lack of deposition by the precursor alone, or a window's upper end, is therefore no sign that it's stable. In the other limit, if its carbon can also become graphite with no barrier, which may be too easy, the precursor alone still stops up to 650 °C in rev-vdW-DF2. Other residues, or fragments that don't reach bare C, can still shut the face, so that is no sign of stability either. Near or below the simulated amounts of O*, DFT's layers rebuild the face or react, so their saturation is unsure, and a real face may go on reacting."}, {"member": "Ta(N(CH3)2)5", "note": "No temperature can be given in rev-vdW-DF2, optB88-vdW and RPBE. Any metal from the precursor by itself grows at this compound face's rates, though it would soon cover the face, so such growth may be false. The precursor's carbon has no sink in the model's main runs, so any that stays shuts the face, and limits the growth by assumption. A lack of deposition by the precursor alone, or a window's upper end, is therefore no sign that it's stable. In the other limit, if its carbon can also become graphite with no barrier, which may be too easy, the precursor alone still stops up to 650 °C in rev-vdW-DF2. Other residues, or fragments that don't reach bare C, can still shut the face, so that is no sign of stability either.", "r²SCAN+rVV10": 898.0}, {"member": "TaCp(CO)4", "note": "No temperature can be given in rev-vdW-DF2, r²SCAN+rVV10, optB88-vdW and RPBE. The precursor's carbon has no sink in the model's main runs, so any that stays shuts the face, and limits the growth by assumption. A lack of deposition by the precursor alone, or a window's upper end, is therefore no sign that it's stable. In the other limit, if its carbon can also become graphite with no barrier, which may be too easy, the precursor alone still stops up to 650 °C in rev-vdW-DF2. Other residues, or fragments that don't reach bare C, can still shut the face, so that is no sign of stability either. Near or below the simulated amounts of Ta(Cp)*, DFT's layers rebuild the face or react, so their saturation is unsure, and a real face may go on reacting."}, {"member": "TaH3Cp2", "note": "No temperature can be given in rev-vdW-DF2, r²SCAN+rVV10, optB88-vdW and RPBE. The precursor's carbon has no sink in the model's main runs, so any that stays shuts the face, and limits the growth by assumption. A lack of deposition by the precursor alone, or a window's upper end, is therefore no sign that it's stable. In the other limit, if its carbon can also become graphite with no barrier, which may be too easy, the precursor alone still stops up to 650 °C in rev-vdW-DF2. Other residues, or fragments that don't reach bare C, can still shut the face, so that is no sign of stability either. Near or below the simulated amounts of Ta(Cp)*, DFT's layers rebuild the face or react, so their saturation is unsure, and a real face may go on reacting."}], "agreement": {"margin": 25.0, "all methods": {"on_each_member's_sign": {"agree": 2, "disagree": 0}, "on_each_pair's_order": {"agree": 0, "disagree": 0, "too_close_to_tell": 1}}, "optB88-vdW against r²SCAN+rVV10": {"on_each_member's_sign": {"agree": 2, "disagree": 0}, "on_each_pair's_order": {"agree": 0, "disagree": 0, "too_close_to_tell": 1}, "mean_absolute_difference_as_percent_of_the_mean_size": 20.4, "mean_absolute_difference_in_changes_between_members_as_percent_of_their_mean_size": 85.7}}}, {"quantity": "the width of the film's window of self-limited growth up to 400 °C, in K (25 for each temperature in it)", "methods_and_checks": ["Our own mean-field simulations of thermal ALD on one face of the film, every 25 °C from 50 to 650 °C, with rate constants from plane-wave DFT: rev-vdW-DF2's structures and vibrations, and each functional's single points. The model has only the film's own surface and buries free carbon only where a quantity says so, so it can miss the decomposition that ends a real window. It assumes that by-products never return, so that an uphill cycle can run, that a dose of Si or B limits itself, and that just one layer of a compound film can react in a cycle, and mixes freely. It also assumes that H and a co-reactant's own species don't crowd the precursor's, though in DFT's layers they do. Many windows rest on that, so a note gives rev-vdW-DF2's value with shared crowding where it differs. Each cycle has its own list of steps, whose choice can change a carbon-bearing precursor's growth hundreds of times, and decide whether there is any. A full layer can jam, since a step's products need their whole size in it, which can give a false lack of growth. Growth can be very sensitive to those sizes: making one residue 7% smaller cut one cycle's a hundredfold, and giving fragments that differ only in H their own sizes, in place of one, moved some onsets by over 200 K, in several functionals alike. Growth counts as the film's where it's near its composition, the precursor doesn't go on depositing with its residues, and no one foreign solid stays favoured, with over one atom a nm² of its foreign elements on the face, through all the doses (in unlimited growth, the precursor's) of the last cycle, or of most of the last ones where they swing. One usually is after some dose, so a real film may be impure. Growth doesn't count as self-limited where a longer dose of the precursor, or of a co-reactant with Al or Zn, was found to raise the deposit steeply, to several layers. All four functionals put every checked deposition from a halide, a carbonyl or RuO4 too far uphill, by about half of its enthalpy's mean size, so a lack of growth, or etching, may be false even where they agree. This model missed our pass mark against published processes (70% of each outcome right, and temperatures within 50 K, better than guessing their median and 75% in order). So did an earlier version, whose cases guided its changes. It ran at its own doses, on flat faces, and is fitted to no case, but wasn't built blind to any. Growth counted, self-limited or not, at any temperature that the paper tried, unless one foreign solid stayed favoured. The figures are rev-vdW-DF2's. Its new cases are too few for a pass. Of 6 processes that grew the metal, it grew it in 3, but all of those are just old cases with one more dose. In 6 that grew an oxide or a nitride, it grew no metal, but nothing else either. For 7 precursors, its temperatures of decomposition were a mean 219 K from the published ones (42% of the absolute temperature; +162 K with its sign), or 120 K (23%; +40 K) if their carbon can become graphite, against 85 K for guessing their median. Many of the published ones are only upper bounds, and one is disputed. On the old cases, which are no test of the changes, it grew the metal in 19 of the 24 that did (RPBE in 4, and rev-vdW-DF2 in 2 if every adsorbate crowds every other), and wrongly in 3 of the 11 that didn't. It was off by 78 K (16%; +58 K) in 18 lowest reported temperatures of growth, against 47 K for guessing, and by 267 K (50%; +255 K) in 8 of decomposition, or 126 K (24%; +37 K) with graphite, against 86 K. Temperatures outside 50 to 650 °C count as those ends, and without graphite 9 of the 15 precursors didn't decompose below 650 °C. Most of the processes that grew the metal burn the ligands of Ru, Rh or Ir, and none confirms the model's growth from a chloride, or of a silicide or an aluminide. The model also missed our pass mark on published processes for Co, Cu, Ni, Pt, W and four nitrides, with no silicide or aluminide among them. They were listed beforehand, but the model was then changed after runs on closely related cycles, and a few weren't calculated. In rev-vdW-DF2 it grew the metal in 13 of 15 that did (7 if every adsorbate crowds every other, and 4 in RPBE), though two of those were only a Cu precursor's own decomposition. The count stayed at 13 until more of nitrogen's steps were added, which made it 14, but that came after these results had been seen, so the gain is no test. It grew the metal in just 2 of 12 more that had been set aside as poorer tests. It grew a conducting nitride in 2 of 10 that did, and only from 450 °C. Of 28 that gave an oxide, another nitride or nothing, it wrongly grew the conductor in 11 (4 with that crowding), and nothing in 14. With O₂ or O₃ as the only co-reactant, all 12 processes of Co, Cu, Ni and W really gave oxides, but it gave the metal in 7. It was off by a mean 122 K (23% of the absolute temperature; +89 K with its sign) in 11 lowest reported temperatures of growth, most of all on the nitrides, against 79 K for guessing their median. In 11 temperatures of decomposition, many only bounds and none on Cu or Ni, it was off by 264 K (51%; +264 K), or 135 K (26%; +84 K) with graphite, against 66 K. Those figures count as 650 °C the 2 that didn't grow below that, and the 7 that didn't decompose (1 with graphite)."], "members": [{"member": "Ta((CH3)3CN)(N(CH3)2)3", "note": "Any metal from the precursor by itself grows at this compound face's rates, though it would soon cover the face, so such growth may be false. The precursor's carbon has no sink in the model's main runs, so any that stays shuts the face, and limits the growth by assumption. A lack of deposition by the precursor alone, or a window's upper end, is therefore no sign that it's stable. In the other limit, if its carbon can also become graphite with no barrier, which may be too easy, the precursor alone still stops up to 650 °C in rev-vdW-DF2. Other residues, or fragments that don't reach bare C, can still shut the face, so that is no sign of stability either. Near or below the simulated amounts of N* and Si*, DFT's layers rebuild the face or react, so their saturation is unsure, and a real face may go on reacting.", "rev-vdW-DF2": 0.0, "r²SCAN+rVV10": 0.0, "optB88-vdW": 0.0, "RPBE": 0.0}, {"member": "Ta(CH3)3Cl2", "note": "The precursor's carbon has no sink in the model's main runs, so any that stays shuts the face, and limits the growth by assumption. A lack of deposition by the precursor alone, or a window's upper end, is therefore no sign that it's stable. In the other limit, if its carbon can also become graphite with no barrier, which may be too easy, the precursor alone first goes on depositing at 300 °C in rev-vdW-DF2. Near or below the simulated amounts of Si*, DFT's layers rebuild the face or react, so their saturation is unsure, and a real face may go on reacting.", "rev-vdW-DF2": 0.0, "r²SCAN+rVV10": 0.0, "optB88-vdW": 0.0, "RPBE": 0.0}, {"member": "Ta(CH3O)5", "note": "Any metal from the precursor by itself grows at this compound face's rates, though it would soon cover the face, so such growth may be false. The precursor's carbon has no sink in the model's main runs, so any that stays shuts the face, and limits the growth by assumption. A lack of deposition by the precursor alone, or a window's upper end, is therefore no sign that it's stable. In the other limit, if its carbon can also become graphite with no barrier, which may be too easy, the precursor alone still stops up to 650 °C in rev-vdW-DF2. Other residues, or fragments that don't reach bare C, can still shut the face, so that is no sign of stability either. Growth counts as self-limited at 575 to 650 °C in rev-vdW-DF2, though it's unlimited at a lower temperature. Only thresholds tell the two apart, so it may still rise in step with the dose. Near or below the simulated amounts of O* and Si*, DFT's layers rebuild the face or react, so their saturation is unsure, and a real face may go on reacting.", "rev-vdW-DF2": 0.0, "r²SCAN+rVV10": 0.0, "optB88-vdW": 0.0, "RPBE": 0.0}, {"member": "Ta(N(CH3)2)5", "note": "Any metal from the precursor by itself grows at this compound face's rates, though it would soon cover the face, so such growth may be false. The precursor's carbon has no sink in the model's main runs, so any that stays shuts the face, and limits the growth by assumption. A lack of deposition by the precursor alone, or a window's upper end, is therefore no sign that it's stable. In the other limit, if its carbon can also become graphite with no barrier, which may be too easy, the precursor alone still stops up to 650 °C in rev-vdW-DF2. Other residues, or fragments that don't reach bare C, can still shut the face, so that is no sign of stability either. Near or below the simulated amounts of Si*, DFT's layers rebuild the face or react, so their saturation is unsure, and a real face may go on reacting.", "rev-vdW-DF2": 0.0, "r²SCAN+rVV10": 0.0, "optB88-vdW": 0.0, "RPBE": 0.0}, {"member": "TaBr5", "note": "With shared crowding, 125 K. That rate is an upper bound, and the pressure can be several powers of ten off, so any etching, onset or end of growth there is unsure. In rev-vdW-DF2 at 350 to 400 °C a dose converts or removes nearly all of the main solid in the one layer within reach, so with a deeper reach it might go on.", "r²SCAN+rVV10": 0.0, "RPBE": 0.0}, {"member": "TaCl5", "note": "In rev-vdW-DF2 at 400 °C a dose converts or removes nearly all of the main solid in the one layer within reach, so with a deeper reach it might go on.", "r²SCAN+rVV10": 0.0, "RPBE": 0.0}, {"member": "TaCp(CO)4", "note": "The precursor's carbon has no sink in the model's main runs, so any that stays shuts the face, and limits the growth by assumption. A lack of deposition by the precursor alone, or a window's upper end, is therefore no sign that it's stable. In the other limit, if its carbon can also become graphite with no barrier, which may be too easy, the precursor alone still stops up to 650 °C in rev-vdW-DF2. Other residues, or fragments that don't reach bare C, can still shut the face, so that is no sign of stability either. Near or below the simulated amounts of Ta(Cp)* and Si*, DFT's layers rebuild the face or react, so their saturation is unsure, and a real face may go on reacting.", "rev-vdW-DF2": 0.0, "r²SCAN+rVV10": 0.0, "optB88-vdW": 0.0, "RPBE": 0.0}, {"member": "TaF5", "note": "With shared crowding, 0 K. In rev-vdW-DF2 at 225 to 400 °C a dose converts or removes nearly all of the main solid in the one layer within reach, so with a deeper reach it might go on.", "RPBE": 0.0}, {"member": "TaH3Cp2", "note": "The precursor's carbon has no sink in the model's main runs, so any that stays shuts the face, and limits the growth by assumption. A lack of deposition by the precursor alone, or a window's upper end, is therefore no sign that it's stable. In the other limit, if its carbon can also become graphite with no barrier, which may be too easy, the precursor alone still stops up to 650 °C in rev-vdW-DF2. Other residues, or fragments that don't reach bare C, can still shut the face, so that is no sign of stability either. Near or below the simulated amounts of Ta(Cp)* and Si*, DFT's layers rebuild the face or react, so their saturation is unsure, and a real face may go on reacting.", "rev-vdW-DF2": 0.0, "r²SCAN+rVV10": 0.0, "optB88-vdW": 0.0, "RPBE": 0.0}, {"member": "TaI5", "note": "Any metal from the precursor by itself grows at this compound face's rates, though it would soon cover the face, so such growth may be false. That rate is an upper bound, and the pressure can be several powers of ten off, so any etching, onset or end of growth there is unsure. In rev-vdW-DF2 TaI5's dose is over 10,000 times its vapour pressure at 50 °C, so it would probably just condense there. The model doesn't let it, so any growth there may be false. Whether the film grows up to 400 °C in rev-vdW-DF2 is reversed if a metal atom can join or leave the film with one halogen, as at a kink. Near or below the simulated amounts of Si*, DFT's layers rebuild the face or react, so their saturation is unsure, and a real face may go on reacting.", "rev-vdW-DF2": 0.0, "r²SCAN+rVV10": 0.0, "optB88-vdW": 0.0, "RPBE": 0.0}]}]}